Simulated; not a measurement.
{"series": "Two layers of HfS₂, antiparallel", "what_changes": "the vertical field", "about": "These values are gathered from the members' own records, and the series may have further members that aren't given here. A pair of members is compared in the methods that have both. The methods disagree on it if two put it in opposite orders, each by more than any stated margin, and it's otherwise too close to tell if one is within that margin. Signs are counted likewise. A percentage is null where the mean size is within the margin. Agreement between methods doesn't show that they're right.", "quantities": [{"quantity": "the gap in the first hollow (AbC AcB), in eV", "methods_and_checks": ["Plane-wave PAW DFT in VASP, for free-standing layers with static nuclei, each in its method's own structure. Any values in HSE06 or the RPA are instead single points on the r²SCAN+rVV10 structures. Each layer's type of structure is assumed, and it may never have been made in that form. A stacking's letters are its planes' sites from the bottom, with capitals for the anions and a space between layers. A step is the electrostatic potential in the vacuum above less that below. The response to a field wasn't checked against measurements. The atoms are held."], "members": [{"member": "−2 V/nm", "r²SCAN+rVV10": 1.318, "LDA": 0.697, "HSE06": 1.791}, {"member": "−1 V/nm", "r²SCAN+rVV10": 1.448, "LDA": 0.792}, {"member": "−0.4 V/nm", "r²SCAN+rVV10": 1.522, "LDA": 0.844}, {"member": "0 V/nm", "r²SCAN+rVV10": 1.562, "LDA": 0.874, "HSE06": 2.037}, {"member": "+0.4 V/nm", "r²SCAN+rVV10": 1.564, "LDA": 0.895}, {"member": "+1 V/nm", "r²SCAN+rVV10": 1.502, "LDA": 0.888}, {"member": "+2 V/nm", "r²SCAN+rVV10": 1.375, "LDA": 0.811, "HSE06": 1.831}], "agreement": {"margin": 0.003, "all methods": {"on_each_member's_sign": {"agree": 7, "disagree": 0}, "on_each_pair's_order": {"agree": 17, "disagree": 3}}, "LDA against r²SCAN+rVV10": {"on_each_member's_sign": {"agree": 7, "disagree": 0}, "on_each_pair's_order": {"agree": 17, "disagree": 3}, "mean_difference": -0.641, "mean_absolute_difference_as_percent_of_the_mean_size": 43.6, "mean_absolute_difference_in_changes_between_members_as_percent_of_their_mean_size": 46.2}, "HSE06 against r²SCAN+rVV10": {"on_each_member's_sign": {"agree": 3, "disagree": 0}, "on_each_pair's_order": {"agree": 3, "disagree": 0}, "mean_difference": 0.468, "mean_absolute_difference_as_percent_of_the_mean_size": 33.0, "mean_absolute_difference_in_changes_between_members_as_percent_of_their_mean_size": 7.8}}}, {"quantity": "the energy of the bridge over the first hollow (AbC AcB), in meV per cell"}]}